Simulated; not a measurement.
{"film": "amorphous In–Ta oxide (In:Ta = 5:1)", "atoms_in_a_cell": {"In": 50, "Ta": 10, "O": 100}, "method": "Plane-wave PAW calculations in our DFT code, on periodic amorphous cells of 52 to 72 metal atoms, which a learned potential quenched and r²SCAN relaxed. The other methods are single points there, and the nuclei are at rest. DD-PBE0 has 1/ε∞ of exact exchange, and HISS is a double range-separated hybrid. DD-RSH-CAM has Thomas and Fermi's range here, counting any filled outer d shells, which isn't fitted to ε(q) as the published method's is. In the gaps that share is 0.243 and that range 1.26 Å⁻¹, while for ε∞ DD-PBE0's share is 1.11 over r²SCAN's ε∞ of the cell. The structures are from the one k-point (¼, ¼, ¼), and the levels and masses from a 2×2×2 mesh that includes Γ. Permittivities are by perturbation theory, with the field on a shifted 2×2×2 mesh in r²SCAN, and at that one k-point in DD-PBE0, which lowered a hybrid's ε∞ by 1% in a cell of InGaZnO₄. The middle of the smooth cutoff is at 540 eV, or 510 in the hybrids and 570 in TASK, and the ageing's trials were at 330.", "film's_making": "The film is modelled by 6 cubic and periodic cells of 160 atoms, with no surface and no hydrogen of their own. They're fully oxidised (In at +3, Ta at +5), so no cation dopes them, and they have no carriers. A learned potential cooled each from a melt, at 30 K/ps from 1,900 to 700 K, at no pressure. Its cations began mixed at random, and cells so small can't show whether they would separate. r²SCAN relaxed the cells to zero pressure, though a cube keeps a shear stress, mostly of 1 to 2 GPa, and aged them: it put a vacancy (neutral, and +2) or a proton at each O, or a hydride beside each metal atom, relaxed, undid that and relaxed again, and kept forms that were over 0.04 eV lower with no O–O or metal–metal bond. A wider search can still find lower ones. A sputtered or ALD film isn't made so, and its structure may differ.", "definitions": "The gap is from the highest filled level to the lowest empty one. The former is a localised tail state, so it isn't a Tauc gap. An edge's zero is the electrostatic potential within 0.5 Å of the O nuclei, less the free atom's, as a mean. It depends on the PAW datasets, so only changes between films in one method mean anything. Those aren't band offsets, since the zero moves with O's neighbours, as a core level does. The mass is the mean of three at the conduction band's minimum, with no carriers. The ions' part is harmonic and at fixed strain, and one soft mode can raise it greatly, so a film's is its cells' median. A metal atom is bonded to each O within 2.65 Å for In and 2.6 Å for Ta. The number of atoms that a state is spread over is the inverse of the sum of their shares' squares. Bragg strength is the mean of the three largest |⟨exp(ik·r)⟩|², and crystal-like atoms are counted by Steinhardt's q₆, each for the more ordered of the cations and the anions. A cell that passed 0.35 or 25% was dropped.", "known_errors": "The following tests are of the same methods in amorphous In–Ga–Zn oxides, and not in this film. In one cell of InGaZnO₄, Γ alone gave gaps within 0.05 eV (1.1%) of this mesh's in r²SCAN, TASK, HSE06, PBE0, DD-RSH-CAM and G₀W₀, and finer meshes raised r²SCAN's ε∞ by 0.4%. G₀W₀'s gap there, at Γ, was 21% wider from HSE06 than from r²SCAN. Before any ageing, eight cells of InGaZnO₄ that were three times as large had mean gaps at Γ 11 ± 4% narrower in r²SCAN and 7 ± 2% in HSE06 than eight of 168 atoms (with standard errors). So the gap isn't converged in size, probably since a larger cell holds a deeper tail state. In r²SCAN those cells were 1.3 ± 0.8% denser, and their mean bonds 0.1 to 0.2% longer. For ten cells drawn at random across the films, r²SCAN in VASP (at 600 eV, with its own PAW datasets) gave gaps at Γ 1.2 to 2.7% narrower than our DFT code's, and pressures of 0.8 to 1.1 GPa, which our DFT code's stiffnesses turn into 0.8 to 1.2% more volume. With harder datasets, at 750 eV and Γ alone, one of them had −0.6 GPa.", "lab_check": "Measured amorphous oxides with Sn, Si or Mg were compared with the nearest of our films, or with a mean of two. Films with W, Al, Hf or any other added cation weren't checked, nor were any masses, edges or permittivities. Four densities, of In–Si and In–Sn oxides, were 7.2% off in r²SCAN (root mean square), and their changes by 60% of the measured ones, which misses our bars of 5 and 50%. In–Si's three were 5 to 9% too high and In–Sn's 4% too low, but they were measured in different ways. With no bar set, ours were 16 and 21% denser than an ALD Sn–Zn oxide and SnO₂ from solution. The peaks of nine In–O, Sn–O and Zn–O bond lengths were 0.8% off (root mean square), within our bar of 2%. Against six measured gaps of oxides with Sn or Mg, HSE06's were 17 to 45% too narrow (31% on average), which misses our bar of 15%, r²SCAN's 63% and TASK's 36%, while DD-RSH-CAM's were on average 18% too wide. HISS's and DD-PBE0's were 12 and 15% off, either way (root mean squares). No method gave the changes from film to film better than guessing none, though the papers' ways of reading a gap differ by about as much as their films do. A measured gap is an extrapolated onset, which leaves out the tail states that set these.", "cell": 3, "structure_in_r²SCAN": {"cube's_side_Å": 12.7483, "positions_Å": ["In 6.338 11.126 0.124", "In 5.034 4.781 10.079", "In 2.394 6.637 6.421", "In 9.601 5.231 4.738", "In 3.339 1.897 8.985", "In 6.869 0.332 5.503", "In 2.829 1.948 2.356", "In 11.345 10.934 8.881", "In 6.599 3.608 4.129", "In 6.229 7.162 11.738", "In 6.001 6.339 6.037", "In 10.025 11.614 11.944", "In 6.168 1.467 10.848", "In 0.145 11.646 1.074", "In 3.265 3.336 5.476", "In 12.079 5.195 11.494", "In 6.937 9.978 6.707", "In 0.087 4.107 6.200", "In 7.287 6.648 8.908", "In 3.640 0.103 6.025", "In 4.758 4.664 1.331", "In 0.952 8.845 2.622", "In 10.009 8.933 3.510", "In 11.361 6.129 1.786", "In 8.951 3.128 2.056", "In 3.856 7.535 3.453", "In 12.365 1.703 8.377", "In 0.247 0.414 10.991", "In 5.972 1.007 2.059", "In 6.713 10.125 3.256", "In 1.806 11.307 8.363", "In 11.453 8.315 12.321", "In 3.875 9.719 5.763", "In 2.618 3.179 11.629", "In 10.612 4.914 8.541", "In 6.038 3.150 7.375", "In 1.266 9.809 11.473", "In 1.428 4.995 8.998", "In 8.490 0.530 8.574", "In 7.420 6.295 2.574", "In 9.428 8.049 7.004", "In 9.251 12.306 2.316", "In 4.202 8.651 0.524", "In 3.618 12.518 12.280", "In 2.160 6.503 12.705", "In 0.041 7.887 8.591", "In 0.265 10.340 5.775", "In 3.554 8.353 9.524", "In 8.765 5.300 11.887", "In 8.479 8.749 0.732", "Ta 3.607 11.008 2.609", "Ta 1.562 4.917 3.102", "Ta 12.413 2.470 1.235", "Ta 9.764 2.290 5.935", "Ta 9.851 2.309 11.335", "Ta 0.554 1.347 4.793", "Ta 12.234 7.223 5.254", "Ta 5.189 11.469 8.884", "Ta 8.390 9.884 10.041", "Ta 9.589 11.474 5.528", "O 4.156 2.029 6.970", "O 0.638 1.567 2.837", "O 0.924 1.821 6.669", "O 3.538 12.561 8.446", "O 11.277 1.595 10.265", "O 0.133 6.851 3.189", "O 2.324 11.104 6.345", "O 10.813 2.195 2.145", "O 0.240 9.919 7.944", "O 7.976 8.374 2.878", "O 1.613 10.930 2.383", "O 6.941 10.354 8.814", "O 7.763 6.709 0.464", "O 9.574 5.276 2.566", "O 3.217 3.784 3.401", "O 5.839 9.476 5.084", "O 0.200 12.325 4.910", "O 7.508 5.700 4.706", "O 9.741 9.353 8.783", "O 11.700 5.340 4.884", "O 8.298 1.902 10.242", "O 5.077 6.985 9.876", "O 1.623 11.865 12.022", "O 8.859 9.629 5.728", "O 2.797 9.369 3.937", "O 2.579 1.354 4.681", "O 8.048 1.210 2.175", "O 10.795 11.484 1.168", "O 10.079 4.238 10.429", "O 6.400 0.213 9.115", "O 8.751 3.198 4.414", "O 1.385 1.945 9.988", "O 11.655 3.310 12.412", "O 3.341 0.064 1.715", "O 2.124 7.092 8.559", "O 4.469 9.775 7.979", "O 1.087 3.585 4.490", "O 6.300 9.025 12.741", "O 12.412 3.772 8.214", "O 1.456 4.988 11.255", "O 3.959 10.691 0.504", "O 10.196 11.001 3.764", "O 9.522 11.738 9.618", "O 12.703 4.360 2.062", "O 9.514 0.607 5.027", "O 12.537 8.621 10.546", "O 11.890 11.308 11.015", "O 2.441 10.066 9.800", "O 11.075 11.229 6.621", "O 0.304 6.160 6.744", "O 2.578 5.130 1.498", "O 4.860 11.290 10.666", "O 4.600 6.599 0.174", "O 2.303 4.557 6.890", "O 3.889 1.416 11.027", "O 4.037 11.705 4.273", "O 10.477 6.306 12.339", "O 11.466 8.043 6.903", "O 4.715 2.560 1.613", "O 1.696 2.579 0.638", "O 8.878 3.416 12.702", "O 6.113 5.219 7.906", "O 2.355 6.174 4.280", "O 12.121 9.114 4.211", "O 5.276 4.218 5.613", "O 2.788 8.224 11.616", "O 10.174 7.332 4.870", "O 5.481 11.929 6.685", "O 11.553 2.323 5.253", "O 0.073 6.672 0.234", "O 0.202 9.526 0.589", "O 8.209 11.918 6.900", "O 4.225 7.440 5.792", "O 7.639 8.168 10.359", "O 8.047 10.719 1.457", "O 2.566 7.863 1.681", "O 4.837 9.303 2.517", "O 12.253 6.000 9.490", "O 5.588 2.841 9.379", "O 9.257 6.409 8.281", "O 1.127 8.280 5.768", "O 0.152 12.493 8.807", "O 5.887 0.419 12.616", "O 5.646 11.690 2.201", "O 7.745 11.658 4.262", "O 9.909 4.132 6.646", "O 6.994 4.176 2.172", "O 7.859 11.160 11.383", "O 3.165 3.963 9.483", "O 9.659 9.386 11.761", "O 7.683 1.949 6.783", "O 5.300 6.147 2.908", "O 10.464 8.164 1.593", "O 7.201 7.829 7.117", "O 7.065 5.434 10.699", "O 10.234 1.495 7.633", "O 9.621 0.844 12.417", "O 12.480 0.789 0.277", "O 5.879 1.627 4.218", "O 4.492 4.104 11.995"], "greatest_shear_stress_from_being_held_cubic_GPa": 1.5}, "network_in_r²SCAN": {"percent_of_atoms_by_their_number_of_bonds": {"In": {"5": 24, "6": 74, "7": 2}, "Ta": {"6": 80, "7": 20}, "O": {"2": 5, "3": 39, "4": 56}}, "bonds'_quartiles_Å": {"In–O": [2.12, 2.175, 2.236], "Ta–O": [1.934, 2.0, 2.103]}, "percent_of_linked_polyhedra_that_share": {"a corner": 67, "an edge": 31, "a face": 2}, "radius_of_a_cell's_widest_void_to_the_nuclei_Å": 2.5, "Bragg_strength": 0.15, "percent_of_crystal-like_atoms": 2, "mean_Bader_charges_e": {"In": 1.96, "Ta": 2.99, "O": -1.28}}, "edge_states_in_HSE06": {"highest_filled": {"atoms_that_it_is_spread_over": 7, "percent_on": {"In": 5, "Ta": 0, "O": 95}}, "lowest_empty": {"atoms_that_it_is_spread_over": 129, "percent_on": {"In": 43, "Ta": 2, "O": 55}}}, "warnings_on_these_values": ["permittivities: soft_polar_mode", "DD-PBE0's ε∞: coarse_field_mesh"], "values": {"gap, in eV": {"r²SCAN": 1.5, "TASK": 2.38, "HSE06": 2.47, "HISS": 3.39, "DD-PBE0": 3.11, "DD-RSH-CAM": 3.84}, "valence edge against a reference at the O atoms, in eV": {"r²SCAN": -10.24, "TASK": -10.75, "HSE06": -10.96, "HISS": -11.99, "DD-PBE0": -11.33, "DD-RSH-CAM": -12.07}, "conduction edge against a reference at the O atoms, in eV": {"r²SCAN": -8.75, "TASK": -8.37, "HSE06": -8.5, "HISS": -8.61, "DD-PBE0": -8.22, "DD-RSH-CAM": -8.24}, "electron's effective mass, in m₀": {"r²SCAN": 0.274, "TASK": 0.326, "HSE06": 0.288}, "optical permittivity ε∞": {"r²SCAN": 4.56, "DD-PBE0": 4.16}, "ions' part of the static permittivity": {"r²SCAN": 14.9}, "density, in g/cm³": {"r²SCAN": 7.33}, "mean In–O bond, in Å": {"r²SCAN": 2.196}, "mean Ta–O bond, in Å": {"r²SCAN": 2.032}, "mean number of bonds of In": {"r²SCAN": 5.78}, "mean number of bonds of Ta": {"r²SCAN": 6.2}, "mean number of bonds of O": {"r²SCAN": 3.51}}, "ageing_in_r²SCAN": {"trials": 556, "distinct_lower_forms_found,_summed_over_their_rounds": 3, "lower_forms_taken": 1, "each_cell's_fall_in_energy_eV": [0.15], "like_trials_afterwards_at_random_sites": 24, "falls_of_over_0.04_eV_in_those": []}, "note_on_the_runs": "A run of the ageing, or of its test, holds up to about 50 relaxations, of which only the longest gives the steps and atoms below. A figure in a warning there is one run's.", "run_times": ["anneals by molecular dynamics, and relaxations with a learned potential, and not DFT, 3 runs (160 atoms): 112 to 767 s each on one shared H100.", "r²SCAN relaxation of the atoms and the volume, in our DFT code, 2 runs (160 atoms): 108 to 117 s each on 16 vCPUs (AMD EPYC, Intel Xeon).", "rough r²SCAN relaxations that age the cell, in our DFT code, 186 runs (159 to 161 atoms): 113 to 1,747 s each on 8 vCPUs (AMD EPYC, Intel Xeon).", "r²SCAN relaxations of the ageing's lower forms, in our DFT code (160 atoms): 102 s on 16 vCPUs (Intel Xeon).", "permittivities by perturbation theory, in r²SCAN and then DD-PBE0, in our DFT code (160 atoms): 129 s on one H100.", "single points in r²SCAN, TASK, HSE06, HISS, DD-PBE0, DD-RSH-CAM, with the search for lower states, in our DFT code (160 atoms): 219 s on one H100.", "effective masses by perturbation theory, in r²SCAN, TASK and HSE06, in our DFT code (160 atoms): 30 s on one H100.", "r²SCAN relaxations that test the cell's ageing, in our DFT code (161 atoms): 1,935 s on 16 vCPUs (AMD EPYC)."]}